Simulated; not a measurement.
{"formula": "Mn8Ge2B3", "space_group": "Pmmn", "property": "magnetic ground state among collinear orders", "method": {"name": "r²SCAN", "program": "dft", "known_error": "On metals of V to Ni other than oxides and halides in our tests, it told rightly whether a magnet has a net moment or is an antiferromagnet in 82 of 96, made strong magnets' net moments 14% too large on average, and gave moments to 13 of 22 that have no magnetic order. Its competing phases and elements may have used any of our builds. Put on one zero, their energies agreed within 0.13 meV per atom in nine of ten, but about one magnetic run in fifty ended in another state."}, "notes": ["The moments are spins alone, and a site's is that within a sphere whose radius is about 0.4 of its atom's shortest bond.", "A label such as Mn1 counts that element's sites, in the structure's order.", "Plain r²SCAN's moments in the antiferromagnetic metals that we tested were about right where the measured ones are large, but 1 to 2 μB too high where those are about 2 μB or less. Plain r²SCAN also gives moments, small or large, to many metals that have no magnetic order.", "r²SCAN's large moments on Mn made several metals' volumes over 5% too large in our tests."], "caution": "Some of these results are doubtful; see the notes after them.", "structure": {"origin_choice": 2, "cell": {"a": 3.013, "b": 15.412, "c": 6.463}, "sites": [["Mn", "2a", 0.25, 0.25, 0.0812], ["Mn", "2b", 0.25, 0.75, 0.2885], ["Mn", "4e", 0.25, 0.0319, 0.2099], ["Mn", "4e", 0.25, 0.1065, 0.6416], ["Mn", "4e", 0.25, 0.6647, 0.6536], ["Ge", "4e", 0.25, 0.622, 0.0398], ["B", "2a", 0.25, 0.25, 0.4761], ["B", "4e", 0.25, 0.5299, 0.5308]], "relaxed_in": "r²SCAN", "starting_structure": "a guess, made by putting other elements into another crystal's structure, and relaxing or resizing it with learned potentials"}, "values": {"magnetic_order": "antiferromagnetic", "kind_of_order_is_decided_in_this_method": true, "net_moment_μB_per_formula_unit": 0.0, "site_moments_μB": {"Mn1": [3.42, -3.42], "Mn2": [2.96, -2.96], "Mn3": [3.18, -3.18], "Mn4": [2.8, -2.8], "Mn5": [2.73, -2.73], "B1": [0.24, -0.24], "B2": [0.08, -0.08]}, "list_of_orders": [{"order": "parallel spins", "energy_meV_per_magnetic_atom": 0}, {"order": "the ground state's order (spins opposed in none of the Mn4–Mn5 pairs at 2.58 Å, all of the Mn1–Mn5 pairs at 2.66 Å, none of the Mn1–Mn2 pairs at 2.76 Å and all of the Mn3–Mn4 pairs at 2.77 Å)", "energy_meV_per_magnetic_atom": 1.5}, {"order": "spins opposed in none of the Mn4–Mn5 pairs at 2.58 Å, none of the Mn1–Mn5 pairs at 2.66 Å, none of the Mn1–Mn2 pairs at 2.76 Å and all of the Mn3–Mn4 pairs at 2.77 Å", "energy_meV_per_magnetic_atom": 4.4}, {"order": "spins opposed in all of the Mn4–Mn5 pairs at 2.58 Å, none of the Mn1–Mn5 pairs at 2.66 Å, all of the Mn1–Mn2 pairs at 2.76 Å and none of the Mn3–Mn4 pairs at 2.77 Å", "energy_meV_per_magnetic_atom": 18.7}]}, "ground_state": {"method": "r²SCAN", "program": "dft", "energy_above_hull_meV_per_atom": 47}, "notes_on_the_results": {"notes": ["By their coarse meshes of k-points, the list's energies can be several meV off.", "Spins are parallel out to 2.59 Å, and opposed in all of the Mn1–Mn5 pairs at 2.63 Å and in none of the Mn3–Mn5 pairs at 2.69 Å.", "This is the lowest state found from 52 collinear starts. The list's distances and energies, per Mn, are from rougher runs with fewer k-points, on the structure relaxed from parallel spins. With the two compared states relaxed and with the full k-points, this state lies 12.6 meV per Mn below parallel spins. The list leaves out further states, from +16.0 up.", "By our own fit to the orders' energies, the couplings compete. So a non-collinear order, which this search leaves out, may be lower.", "This order ends lower than in the list, after a relaxation that strains the crystal by up to 2.4% and shifts atoms by up to 0.11 Å."]}}